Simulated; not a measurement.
{"material": "P4₂/mnm ZnSb₂O₆(101) on R-3c Al₂O₃(01-12)", "family": "junctions of semiconductors and insulators", "design": {"substrate": "Al2O3", "film": "ZnSb2O6", "fit": 1}, "method": "One abrupt interface between two stoichiometric slabs in vacuum, at 0 K, with the film strained to the substrate. Indices are on the axes of each space group's standard setting. Each crystal was relaxed beforehand in r²SCAN+rVV10 in VASP. The learned potential PET-MAD ranked its faces and endings, and with D3 chose the arrangement, and but for magnetic metals and some other magnets set the film's thinning and inner displacements and each slab's far face, which DFT holds as they are. r²SCAN+rVV10 in our DFT code (PAW, 480 eV, dipole correction) relaxed up to 6 Å on each side of the interface, and the same atoms of each slab alone, for up to three pairs of endings. The values are those of the pair with the highest work of separation less the cost of its two cuts, which is the potential's less what the bare slabs gain in DFT. Band edges are those of the unstrained bulk crystals in HSE06, plus any spin–orbit shift from r²SCAN in VASP, lined up by the atoms' potentials in each slab's middle, and followed to the interface along any field there.", "check_against_measurements": {"summary": "The valence offsets were compared with published measurements on 103 pairs, whatever face was measured, and the conduction offsets on 40, many of them derived from measured gaps. They were 0.91 and 0.93 eV off (root mean square). Half of the valence offsets were within 0.38 eV, but 19 missed by over 1 eV, and the worst by 3.9 eV. Sorted afterwards, those with a face that is said to be made neutral by a partly filled plane, or with a warning of a field, did no better than predicting no change, and those with a gap of over 6 eV were about 1.2 eV off. The work and the dipole are unchecked. About a fifth of the library was added after this comparison: most of its magnets, ordered alloys and semimetals, every crystal of over 24 atoms, and those with Pr, Nd or a noble gas.", "properties": {"valence offset": {"bar": "missed, with a mean error in a change of 0.92 eV, against a bar of 0.35 and 1.76 for predicting no change", "least_change_taken_as_resolved": "0.95 eV"}, "conduction offset": {"bar": "missed, with a mean error in a change of 0.70 eV, against a bar of 0.35 and 1.42 for predicting no change", "least_change_taken_as_resolved": "0.95 eV"}}}, "known_limit": "Our DFT code often warns that a k-mesh, which is shifted off Γ, lacks the crystal's symmetry. For 107 bulk crystals with that warning, the HSE06 gaps were within 0.1 eV of VASP's. Its effect on the slabs is untested.", "warnings": ["Nothing tests how far the two crystals would react in time, or whether this interface could be grown. Other faces, endings or oxygen contents can give very different values."], "caution": "Some of these results are doubtful; see the notes after them.", "substrate": {"formula": "Al2O3", "space_group": "R-3c", "lattice_lengths_A": [4.749, 4.749, 12.952], "face": "(01-12)", "cells_in_the_ending": 1, "outer_planes_before_relaxing": "O₂, Al₂ at 0.4 Å, O₂ at 1.1 Å, Al₂ at 1.8 Å", "on_the_relaxed_bare_face": "each element's outermost atom lies at a depth of 0.0 Å for O and 0.4 Å for Al", "hse06_gap_eV": 8.2, "r2scan_rvv10_gap_without_spin_orbit_coupling_eV": 7.18, "spin_orbit_coupling_included": false, "bare_ionisation_energy_eV": 8.26, "bare_electron_affinity_eV": 0.06}, "film": {"formula": "ZnSb2O6", "space_group": "P4_2/mnm", "lattice_lengths_A": [4.668, 4.668, 9.299], "face": "(101)", "cells_in_the_ending": 1, "outer_planes_before_relaxing": "ZnO₂, Sb₂O₄ at 1.5 Å, Sb₂O₄ at 2.9 Å (the cut goes through a plane of Zn₂O₄, and leaves it partly filled, with ZnO₂)", "on_the_relaxed_bare_face": "each element's outermost atom lies at a depth of 0.0 Å for O, 0.4 Å for Zn and 1.6 Å for Sb", "note": "The lattice lengths are the unstrained crystal's, and the bare levels the strained film's.", "hse06_gap_eV": 2.81, "r2scan_rvv10_gap_without_spin_orbit_coupling_eV": 1.65, "spin_orbit_coupling_included": true, "bare_ionisation_energy_eV": 9.04, "bare_electron_affinity_eV": 6.23}, "fit": "1 cell of ZnSb₂O₆(101) on 2 of Al₂O₃(01-12), with [010] along [2-1-10], in 48.6 Å² and 190 atoms; the film is strained by +1.8% and −1.7% in the plane and +0.0% along its normal", "values": {"valence_offset_eV": 0.2, "conduction_offset_eV": -5.19, "work_of_separation_J_per_m2": 1.54, "shortest_distance_across_A": 1.78, "interface_dipole_eV": 0.98, "alignment": "straddling (type I), with the lower conduction edge in ZnSb₂O₆ and the higher valence edge in ZnSb₂O₆"}, "standard_errors": {}, "definitions": {"valence_offset_eV": "The film's valence edge less the substrate's.", "conduction_offset_eV": "The film's conduction edge less the substrate's.", "work_of_separation_J_per_m2": "The energy to part the interface into two relaxed slabs, with the film still strained.", "shortest_distance_across_A": "The shortest distance between an atom of the substrate and one of the film.", "interface_dipole_eV": "How far joining raises the film's levels against the substrate's, from where a common vacuum level puts them."}, "search": ["the learned potential PET-MAD, with D3's dispersion, relaxed 32 placings, and has a work of separation of 1.59 J/m² for this one", "Al₂O₃ ends, before relaxing and in one cell of its face, in O₂, Al₂ at 0.4 Å, O₂ at 1.1 Å, Al₂ at 1.8 Å", "ZnSb₂O₆ ends, before relaxing and in one cell of its face, in ZnO₂, Sb₂O₄ at 1.5 Å, Sb₂O₄ at 2.9 Å (the cut goes through a plane of Zn₂O₄, and leaves it partly filled, with ZnO₂)"], "other_endings": [], "bonding": "shortest distance across 1.78 Å (O–Al, the film's atom first); contacts within 1.17 times their covalent radii and 0.7 Å of both atoms' shortest: O–Al 4.1 per nm² at 1.78–1.81 Å, Zn–O 2.1 per nm² at 1.93 Å, Sb–O 2.1 per nm² at 2.11 Å", "structure": {"cell_A": [[4.749, 0.0, 0.0], [0.0, 10.229, 0.0], [0.0, 0.0, 51.84]], "symbols": "O O Al Al O O Al Al O O O O Al Al O O Al Al O O O O Al Al O O Al Al O O O O Al Al O O Al Al O O O O Al Al O O Al Al O O O O Al Al O O Al Al O O O O Al Al O O Al Al O O O O Al Al O O Al Al O O O O Al Al O O Al Al O O O O Al Al O O Al Al O O O Zn O O O Sb Sb O O O O Sb Sb O O O O Zn Zn O O O O Sb Sb O O O O Sb Sb O O O O Zn Zn O O O O Sb Sb O O O O Sb Sb O O O O Zn Zn O O O O Sb Sb O O O O Sb Sb O O O O Zn Zn O O O O Sb Sb O O O O Sb Sb O O O Zn O", "substrate_atoms": 100, "positions_from_the_learned_potential_A": [[3.14, 1.02, 6.77], [3.98, 3.57, 6.77], [4.61, 0.12, 7.18], [2.51, 2.68, 7.18], [1.44, 4.15, 7.69], [0.93, 1.6, 7.69], [2.36, 0.47, 8.46], [0.02, 3.03, 8.46], [4.01, 4.85, 8.91], [3.11, 2.29, 8.91], [0.74, 3.12, 10.19], [1.64, 0.56, 10.19], [2.38, 2.35, 10.57], [4.75, 4.91, 10.57], [3.83, 1.23, 11.28], [3.29, 3.79, 11.28], [0.0, 2.68, 11.99], [2.37, 0.12, 11.99], [1.65, 1.91, 12.34], [0.73, 4.47, 12.34], [3.1, 0.21, 13.69], [4.02, 2.76, 13.69], [4.75, 4.55, 14.04], [2.37, 2.0, 14.04], [1.45, 3.44, 14.75], [0.92, 0.88, 14.75], [2.37, 4.88, 15.46], [0.0, 2.32, 15.46], [4.02, 4.11, 15.82], [3.1, 1.56, 15.82], [0.73, 2.41, 17.16], [1.65, 4.97, 17.16], [2.37, 1.64, 17.52], [4.75, 4.2, 17.52], [3.84, 0.54, 18.18], [3.3, 3.1, 18.21], [0.0, 1.97, 18.94], [2.39, 4.53, 18.96], [1.66, 1.21, 19.28], [0.74, 3.78, 19.32], [3.12, 4.71, 20.7], [4.02, 2.07, 20.58], [0.02, 3.82, 21.08], [2.38, 1.36, 21.03], [1.46, 2.78, 21.77], [0.94, 0.15, 21.64], [2.48, 4.19, 22.44], [4.67, 1.63, 22.47], [3.99, 3.34, 22.69], [3.11, 0.76, 22.63], [3.14, 6.13, 6.77], [3.98, 8.69, 6.77], [4.61, 5.24, 7.18], [2.51, 7.79, 7.18], [1.44, 9.27, 7.69], [0.93, 6.71, 7.69], [2.36, 5.59, 8.46], [0.02, 8.15, 8.46], [4.01, 9.96, 8.91], [3.11, 7.41, 8.91], [0.74, 8.23, 10.19], [1.64, 5.68, 10.19], [2.38, 7.46, 10.57], [4.75, 10.02, 10.57], [3.83, 6.35, 11.28], [3.29, 8.91, 11.28], [0.0, 7.79, 11.99], [2.37, 5.23, 11.99], [1.65, 7.02, 12.34], [0.73, 9.58, 12.34], [3.1, 5.32, 13.69], [4.02, 7.88, 13.69], [4.75, 9.67, 14.04], [2.37, 7.11, 14.04], [1.45, 8.55, 14.75], [0.92, 6.0, 14.75], [2.37, 10.0, 15.46], [0.0, 7.44, 15.46], [4.02, 9.23, 15.82], [3.1, 6.67, 15.82], [0.73, 7.53, 17.16], [1.65, 10.08, 17.16], [2.37, 6.76, 17.52], [4.75, 9.32, 17.52], [3.82, 5.64, 18.22], [3.29, 8.19, 18.21], [4.73, 7.08, 18.95], [2.37, 9.65, 18.92], [1.63, 6.32, 19.29], [0.73, 8.85, 19.27], [3.16, 9.67, 20.52], [4.03, 7.11, 20.68], [0.04, 8.93, 20.99], [2.32, 6.45, 20.95], [1.5, 7.87, 21.73], [0.99, 5.32, 21.87], [2.48, 9.38, 22.2], [4.74, 6.72, 22.61], [3.99, 8.48, 22.7], [3.16, 5.84, 23.31], [1.85, 2.01, 45.07], [2.54, 3.81, 44.65], [3.5, 5.44, 44.89], [0.93, 4.38, 43.5], [1.53, 9.51, 43.72], [2.29, 1.07, 43.49], [4.56, 6.09, 43.44], [3.82, 7.87, 43.39], [3.5, 2.65, 43.28], [1.01, 1.68, 42.16], [1.44, 6.76, 42.48], [2.37, 8.51, 42.22], [0.05, 3.38, 42.02], [3.83, 5.12, 41.91], [3.31, 0.05, 42.08], [1.46, 3.99, 40.8], [0.94, 9.04, 40.87], [2.37, 5.83, 40.69], [4.72, 0.62, 40.72], [3.29, 7.62, 40.65], [3.84, 2.47, 40.55], [0.87, 6.39, 39.45], [1.49, 1.27, 39.43], [2.37, 3.05, 39.34], [0.0, 8.17, 39.34], [3.81, 9.89, 39.15], [3.31, 4.77, 39.15], [0.94, 3.69, 38.11], [1.43, 8.81, 38.11], [2.37, 0.3, 37.93], [4.75, 5.42, 37.93], [3.87, 7.2, 37.83], [3.26, 2.08, 37.83], [1.43, 6.0, 36.66], [0.95, 0.89, 36.66], [2.38, 7.82, 36.55], [4.75, 2.71, 36.55], [3.32, 9.63, 36.43], [3.8, 4.52, 36.43], [0.88, 8.44, 35.26], [1.49, 3.33, 35.26], [2.37, 5.11, 35.17], [0.0, 10.22, 35.17], [3.81, 1.72, 34.98], [3.31, 6.83, 34.98], [0.94, 5.75, 33.94], [1.43, 0.64, 33.94], [2.37, 2.36, 33.76], [4.75, 7.47, 33.76], [3.87, 9.25, 33.66], [3.26, 4.14, 33.66], [1.43, 8.06, 32.49], [0.95, 2.95, 32.49], [2.38, 9.88, 32.38], [4.75, 4.76, 32.38], [3.32, 1.46, 32.26], [3.8, 6.58, 32.26], [0.88, 0.27, 31.09], [1.49, 5.39, 31.09], [2.37, 7.17, 31.0], [0.0, 2.05, 31.0], [3.81, 3.78, 30.81], [3.31, 8.89, 30.81], [0.94, 7.81, 29.77], [1.43, 2.69, 29.77], [2.37, 4.42, 29.57], [0.0, 9.52, 29.62], [3.89, 1.08, 29.45], [3.24, 6.21, 29.46], [1.5, 10.07, 28.43], [0.91, 4.99, 28.29], [2.39, 1.7, 28.25], [0.0, 6.79, 28.2], [3.31, 3.57, 28.07], [3.85, 8.62, 28.07], [0.91, 2.34, 27.04], [1.51, 7.28, 26.91], [2.31, 9.07, 26.92], [0.0, 4.15, 26.74], [3.83, 5.87, 26.41], [3.08, 0.64, 26.52], [0.7, 9.73, 25.96], [1.44, 4.65, 25.43], [2.31, 6.36, 25.21], [4.7, 1.35, 25.71], [3.8, 3.06, 25.44], [3.03, 8.28, 25.23], [0.8, 7.03, 24.19], [0.02, 8.8, 24.45], [0.65, 1.11, 24.01]], "relaxed_positions_A": [[3.14, 1.02, 6.77], [3.98, 3.57, 6.77], [4.61, 0.12, 7.18], [2.51, 2.68, 7.18], [1.44, 4.15, 7.69], [0.93, 1.6, 7.69], [2.36, 0.47, 8.46], [0.02, 3.03, 8.46], [4.01, 4.85, 8.91], [3.11, 2.29, 8.91], [0.74, 3.12, 10.19], [1.64, 0.56, 10.19], [2.38, 2.35, 10.57], [4.75, 4.91, 10.57], [3.83, 1.23, 11.28], [3.29, 3.79, 11.28], [0.0, 2.68, 11.99], [2.37, 0.12, 11.99], [1.65, 1.91, 12.34], [0.73, 4.47, 12.34], [3.1, 0.21, 13.69], [4.02, 2.76, 13.69], [4.75, 4.55, 14.04], [2.37, 2.0, 14.04], [1.45, 3.44, 14.75], [0.92, 0.88, 14.75], [2.37, 4.88, 15.46], [0.0, 2.32, 15.46], [4.02, 4.11, 15.82], [3.1, 1.56, 15.82], [0.73, 2.41, 17.16], [1.65, 4.97, 17.16], [2.37, 1.64, 17.52], [4.75, 4.2, 17.52], [3.84, 0.53, 18.2], [3.3, 3.1, 18.23], [0.01, 1.97, 18.94], [2.38, 4.53, 18.95], [1.66, 1.21, 19.29], [0.74, 3.78, 19.33], [3.12, 4.7, 20.71], [4.03, 2.06, 20.59], [0.03, 3.82, 21.07], [2.39, 1.34, 21.02], [1.47, 2.76, 21.77], [0.95, 0.14, 21.66], [2.48, 4.17, 22.44], [4.68, 1.63, 22.46], [4.0, 3.35, 22.69], [3.13, 0.76, 22.65], [3.14, 6.13, 6.77], [3.98, 8.69, 6.77], [4.61, 5.24, 7.18], [2.51, 7.79, 7.18], [1.44, 9.27, 7.69], [0.93, 6.71, 7.69], [2.36, 5.59, 8.46], [0.02, 8.15, 8.46], [4.01, 9.96, 8.91], [3.11, 7.41, 8.91], [0.74, 8.23, 10.19], [1.64, 5.68, 10.19], [2.38, 7.46, 10.57], [4.75, 10.02, 10.57], [3.83, 6.35, 11.28], [3.29, 8.91, 11.28], [0.0, 7.79, 11.99], [2.37, 5.23, 11.99], [1.65, 7.02, 12.34], [0.73, 9.58, 12.34], [3.1, 5.32, 13.69], [4.02, 7.88, 13.69], [4.75, 9.67, 14.04], [2.37, 7.11, 14.04], [1.45, 8.55, 14.75], [0.92, 6.0, 14.75], [2.37, 10.0, 15.46], [0.0, 7.44, 15.46], [4.02, 9.23, 15.82], [3.1, 6.67, 15.82], [0.73, 7.53, 17.16], [1.65, 10.08, 17.16], [2.37, 6.76, 17.52], [4.75, 9.32, 17.52], [3.82, 5.64, 18.24], [3.29, 8.19, 18.23], [4.73, 7.08, 18.94], [2.38, 9.65, 18.91], [1.63, 6.31, 19.29], [0.74, 8.84, 19.29], [3.15, 9.67, 20.54], [4.03, 7.1, 20.7], [0.04, 8.93, 20.99], [2.33, 6.44, 20.94], [1.5, 7.86, 21.75], [1.0, 5.31, 21.87], [2.48, 9.37, 22.22], [4.76, 6.72, 22.6], [3.99, 8.48, 22.71], [3.16, 5.83, 23.34], [1.83, 2.0, 45.06], [2.52, 3.81, 44.64], [3.48, 5.43, 44.88], [0.91, 4.37, 43.49], [1.51, 9.51, 43.71], [2.27, 1.07, 43.48], [4.54, 6.09, 43.43], [3.8, 7.86, 43.38], [3.48, 2.65, 43.27], [0.99, 1.67, 42.15], [1.42, 6.76, 42.47], [2.35, 8.5, 42.21], [0.03, 3.38, 42.01], [3.81, 5.11, 41.9], [3.29, 0.05, 42.08], [1.44, 3.98, 40.79], [0.92, 9.03, 40.86], [2.35, 5.82, 40.68], [4.7, 0.62, 40.71], [3.27, 7.62, 40.64], [3.82, 2.47, 40.54], [0.85, 6.38, 39.44], [1.47, 1.26, 39.42], [2.35, 3.04, 39.33], [-0.02, 8.16, 39.33], [3.79, 9.88, 39.14], [3.29, 4.77, 39.14], [0.92, 3.69, 38.1], [1.41, 8.8, 38.1], [2.35, 0.29, 37.92], [4.73, 5.41, 37.92], [3.85, 7.19, 37.82], [3.24, 2.07, 37.82], [1.41, 6.0, 36.65], [0.93, 0.89, 36.65], [2.36, 7.81, 36.54], [4.73, 2.7, 36.54], [3.3, 9.63, 36.42], [3.78, 4.51, 36.42], [0.86, 8.44, 35.25], [1.47, 3.32, 35.25], [2.35, 5.1, 35.16], [-0.02, 10.22, 35.16], [3.79, 1.71, 34.97], [3.29, 6.83, 34.97], [0.92, 5.75, 33.93], [1.41, 0.63, 33.93], [2.35, 2.35, 33.75], [4.73, 7.47, 33.75], [3.85, 9.25, 33.65], [3.24, 4.13, 33.65], [1.41, 8.06, 32.48], [0.93, 2.95, 32.48], [2.36, 9.87, 32.37], [4.73, 4.76, 32.37], [3.3, 1.46, 32.25], [3.78, 6.57, 32.25], [0.86, 0.27, 31.08], [1.47, 5.38, 31.08], [2.35, 7.16, 30.99], [-0.02, 2.05, 30.99], [3.79, 3.77, 30.8], [3.29, 8.88, 30.8], [0.92, 7.8, 29.76], [1.41, 2.69, 29.76], [2.35, 4.42, 29.56], [-0.02, 9.51, 29.6], [3.87, 1.07, 29.46], [3.22, 6.2, 29.46], [1.47, 10.06, 28.41], [0.88, 4.98, 28.29], [2.38, 1.7, 28.23], [-0.02, 6.79, 28.17], [3.3, 3.57, 28.07], [3.82, 8.62, 28.07], [0.89, 2.33, 27.03], [1.5, 7.28, 26.91], [2.28, 9.07, 26.91], [-0.01, 4.14, 26.74], [3.8, 5.85, 26.43], [3.08, 0.63, 26.53], [0.69, 9.75, 25.93], [1.42, 4.65, 25.46], [2.31, 6.35, 25.2], [4.67, 1.35, 25.68], [3.77, 3.06, 25.45], [3.02, 8.28, 25.24], [0.79, 7.02, 24.2], [0.02, 8.78, 24.45], [0.7, 1.18, 24.01]], "largest_force_eV_per_A": 0.022}, "notes_on_the_results": {"warnings": ["ZnSb₂O₆'s bare levels, and so the dipole, are those of its partly filled plane, and may be far from a real surface's. So may the line-up, where the crystals hardly bond.", "The joined cell has rearranged, moving an atom of O in ZnSb₂O₆ by 1.8 Å, and another search could end elsewhere.", "The crystals have begun to react or mix, and the values include that. These atoms have lost at least half of their shortest bonds to their own crystal, and are bonded to the other: 1 O of ZnSb₂O₆ (from Zn to Al)."]}, "run_times": ["structure search with the learned potential PET-MAD and D3 (190 atoms): 475 s on 16 vCPUs (AMD EPYC).", "r²SCAN+rVV10 potentials and edges of a bulk crystal in our DFT code, 2 runs (10 to 18 atoms): 7 to 8 s each on 16 vCPUs (AMD EPYC).", "HSE06 band edges of a bulk crystal in our DFT code, 2 runs (10 to 18 atoms): 8 to 20 s each on 16 vCPUs (AMD EPYC, Intel Xeon).", "r²SCAN+rVV10 relaxation of a slab in our DFT code, 3 runs (90 to 190 atoms): 65 to 397 s each on 16 vCPUs (AMD EPYC).", "r²SCAN+rVV10 single point of a slab in our DFT code, 3 runs (90 to 190 atoms): 30 to 183 s each on 16 vCPUs (AMD EPYC, Intel Xeon)."]}